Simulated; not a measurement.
{"property": "ideal shear strength", "host": "Ru", "host_structure": "fcc", "load": "shear on (1 1 1) along [1 1 -2]", "hydrostatic_pressure_GPa": -2, "series": ["The ideal strength of fcc Ru in shear on (1 1 1) along [1 1 -2], by pressure"], "definition": "The crystal's (1 1 1) planes, whose normal is z, are sheared evenly towards [1 1 -2], which is x, with its atoms and the other five stresses relaxed. The pressure, which is negative in tension, is applied first and kept. Strains are from that state, and stresses are beyond it. The ideal strength is the first peak of the true stress against the engineering strain, along a path that keeps the cell's periodicity and the symmetry that the load leaves. It is an upper bound for a crystal with no defects, and real ones usually fail far below it.", "method": "r²SCAN, PBEsol and RPBE each relaxed the crystal and followed its own path, in VASP 6.6.1 (a patched build), in a cell of 1 atom with 19,683 k-points and Methfessel–Paxton smearing of 0.16 eV. All values are from plane waves to 600 eV and the PAW dataset Ru_sv_GW. Stresses were corrected for the basis's Pulay stress. An optimiser of ours relaxed whatever the load's symmetry leaves free, until what was left should change the stress by about 1% or 0.02 GPa, though a point, even the peak, can be some 6% high where the crystal is about to give way. The highest point was then nudged, within that symmetry, and relaxed again more tightly. A fall of under 2% or 0.12 GPa isn't counted as a peak. The peak is the highest calculated point, so its strain can be off by half a step, and its stress can be about 2% low. The runs had no spin, and at the highest stress a start from parallel moments found no lower state. r²SCAN's path was tested near its highest stress, and further back if it was unstable there. The test took the phonons by finite displacements (Phonopy), at the 32 wavevectors of a supercell of 32 atoms with 216 k-points, and long waves in every direction from the elastic constants under that stress. It misses instabilities at other wavevectors, and any that has healed by that strain. Wavevectors are in the conventional cell's reciprocal vectors. There is no spin–orbit coupling, zero-point motion or temperature.", "known_errors": "Values of this sort haven't been checked against measurements. In a sample of cases, a finer k-mesh with less smearing moved most peaks by under 1%, but several metals' by up to 7%. Where a curve pauses, the mesh can also decide whether that pause counts as the first peak, and so change the value severalfold. Single points in a second code, our DFT code, on the same structures gave most peak stresses within 2%, and all over 1 GPa within 6%. A metal's first slope is less certain than its peak. ", "peak_stress_GPa": {"r2SCAN": 23.5, "PBEsol": 24.2, "RPBE": 20.9}, "agreement": "The methods span 3.3 GPa, or 14% of their mean size.", "strain_at_the_peak_percent": {"r2SCAN": 21.0, "PBEsol": 21.0, "RPBE": 21.0}, "how_the_path_ends": {"r2SCAN, PBEsol and RPBE": "The stress passes through a smooth peak."}, "earlier_instability": "In r²SCAN the path becomes unstable at about 9.6% strain and 14.0 GPa, which is 60% of its highest stress, by a soft phonon at q = (0.5, 0.5, 0.5). Beyond that the crystal would leave this path. It may fail there, or turn into a less symmetric form that carries more, which wasn't followed.", "unstrained_crystal": {"space_group": "Fm-3m (225)", "conventional_cell_to_which_the_indices_refer": {"r2SCAN": {"a_ang": 3.793}, "PBEsol": {"a_ang": 3.777}, "RPBE": {"a_ang": 3.838}}, "structure_r2SCAN": {"cell_ang": [[-0.774, 1.341, 2.19], [-0.774, -1.341, 2.19], [1.548, 0.0, 2.19]], "atoms_ang": ["Ru 0.000 0.000 0.000"]}}, "path_r2SCAN": {"columns": ["strain_percent", "stress_GPa", "enthalpy_meV_per_atom", "volume_change_percent", "strain_along_z_percent", "the_Ru–Ru_bond_that_stretches_most_ang"], "rows": ["0.0 | 0.0 | 0.0 | 0.0 | 0.0 | 2.682", "1.4 | 2.08 | 1.3 | 0.0 | 0.0 | 2.698", "3.5 | 5.09 | 7.7 | 0.0 | 0.1 | 2.723", "7.0 | 10.3 | 30.6 | 0.2 | 0.2 | 2.768", "10.5 | 15.3 | 69.2 | 0.4 | 0.5 | 2.817", "14.0 | 19.5 | 121.9 | 0.8 | 0.8 | 2.868", "17.5 | 22.3 | 185.0 | 1.2 | 1.3 | 2.923", "21.0 | 23.5 | 254.5 | 1.6 | 1.7 | 2.979", "24.5 | 22.7 | 324.6 | 2.1 | 2.3 | 3.036"]}, "tests_of_stability_r2SCAN": {"columns": ["strain_percent", "lowest_phonon", "stiffness_of_the_softest_long_wave_GPa"], "rows": ["7.0 | 2.20 THz at q = (0.5, 0.5, 0.5) | 128.2", "10.5 | 1.33i THz at q = (0.5, 0.5, 0.5) | 127.7", "14.0 | 3.06i THz at q = (0.5, 0.5, 0.5) | 98.5", "21.0 | 5.22i THz at q = (0.5, 0.5, 0.5) | 6.2"]}, "path_PBEsol_strain_percent_and_stress_GPa": "0.0 0.0; 1.4 2.11; 3.5 5.24; 7.0 10.7; 10.5 15.9; 14.0 20.0; 17.5 22.9; 21.0 24.2; 24.5 23.4", "path_RPBE_strain_percent_and_stress_GPa": "0.0 0.0; 1.4 1.88; 3.5 4.63; 7.0 9.3; 10.5 13.8; 14.0 17.4; 17.5 19.9; 21.0 20.9; 24.5 20.2", "at_the_highest_stress_r2SCAN": {"space_group": "C2/m (12)", "stresses_xx_yy_zz_yz_xz_xy_GPa_tension_positive": [-0.01, 0.0, 0.0, 0.0, 23.5, 0.0], "bonds_in_the_cell_with_their_lengths_unstrained_and_here_ang": ["1 Ru–Ru: 2.68 to 2.98", "1 Ru–Ru: 2.68 to 2.73", "2 Ru–Ru: 2.68 to 2.66", "2 Ru–Ru: 2.68 to 2.63"], "structure": {"cell_ang": [[-0.299, 1.366, 2.228], [-0.299, -1.366, 2.228], [1.978, 0.0, 2.228]], "atoms_ang": ["Ru 0.000 0.000 0.000"]}}, "run_times": ["r²SCAN relaxation of the crystal, in VASP, 2 runs (1 atoms): 88 to 188 s each on 16 vCPUs (AMD EPYC).", "r²SCAN relaxations along the path, in VASP, 2 runs (1 atoms): 781 to 1,206 s each on 16 vCPUs (AMD EPYC).", "r²SCAN single point at the peak, and a trial of moments, in VASP (1 atoms): 1,338 s on 16 vCPUs (AMD EPYC).", "r²SCAN phonons and stiffness of the unstrained crystal, in VASP (32 atoms): 2,394 s on 32 vCPUs (AMD EPYC).", "r²SCAN phonons and stiffness of the strained crystal, in VASP, 4 runs (32 atoms): 4,926 to 9,538 s each on 32 vCPUs (AMD EPYC, Intel Xeon).", "PBEsol relaxation of the crystal, in VASP (1 atoms): 53 s on 16 vCPUs (AMD EPYC).", "PBEsol relaxations along the path, in VASP (1 atoms): 1,155 s on 16 vCPUs (AMD EPYC).", "RPBE relaxation of the crystal, in VASP (1 atoms): 28 s on 16 vCPUs (AMD EPYC).", "RPBE relaxations along the path, in VASP (1 atoms): 961 s on 16 vCPUs (Intel Xeon)."]}